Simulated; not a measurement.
{"formula": "InCm2SbO7", "space_group": "Imma", "property": "Bader charges", "method": {"name": "r²SCAN, with Bader's analysis of the density", "program": "our DFT code", "known_error": "In our tests on over 100 crystals, our DFT code's and VASP's mean charges of an element differed by 0.01 e in the median, and by about 0.3 e at most, in perchlorates, where our DFT code's match a calculation with all the electrons."}, "notes": ["A Bader charge is not an oxidation state: in a salt it's usually smaller, and in an alloy it also counts how the atoms share the space.", "Our own script averages the atoms' charges, and gives any maximum of the density on a bond between two like atoms of a non-metal or metalloid to those atoms.", "The values leave out spin–orbit coupling.", "The remaining notes are on the crystal's structure and ground state.", "Nearly all the compounds of Cm from which the hull is built are copies of like elements' compounds, so a missing competing phase is likelier than usual.", "The gap of an oxide of Zn, Cd, In or tetravalent Sn in r²SCAN is often half the real one.", "With spin–orbit coupling a gap in r²SCAN is usually too narrow, so it needn't be nearer the real one than the gap without.", "r²SCAN can choose the wrong magnetic order, or give one to a crystal that really has none."], "structure": {"cell": {"a": 7.428, "b": 7.583, "c": 10.604}, "sites": [["In", "4c", 0.25, 0.25, 0.25], ["Cm", "4a", 0, 0, 0], ["Cm", "4d", 0.25, 0.25, 0.75], ["Sb", "4b", 0, 0, 0.5], ["O", "4e", 0, 0.25, 0.1504], ["O", "4e", 0, 0.25, 0.5649], ["O", "4e", 0, 0.25, 0.8724], ["O", "16j", 0.1967, 0.0277, 0.376]], "relaxed_in": "r²SCAN", "starting_structure": "a guess, made by putting other elements into another crystal's structure, with its cell estimated from like compounds, by learned potentials and a fit to DFT's volumes"}, "values": {"mean_charges_e": {"In": 1.99, "Cm": 2.16, "Sb": 3.06, "O": -1.34}, "mean_basin_volumes_Å3": {"In": 11.9, "Cm": 17.1, "Sb": 9.1, "O": 13.5}}, "ground_state": {"method": "r²SCAN", "program": "our DFT code", "energy_above_hull_meV_per_atom": 0, "magnetic_order": "ferrimagnetic"}, "notes_on_the_results": {"notes": ["The remaining notes are on the crystal's structure and ground state.", "Its opposed Cm moments are equal, as in an antiferromagnet, and it counts as ferrimagnetic only because no symmetry relates their sites."]}, "run_times": {"this_property": ["Our DFT code, r²SCAN single point with Bader charges (22 atoms, 5×5×5 k-mesh, spin-polarised): 57 s on 16 vCPUs (Intel Xeon)."]}}